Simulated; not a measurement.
{"property": "nucleation of a metal on a surface: a small cluster, flat against heaped", "metal": "Rh", "atoms": 4, "substrate": "bare GaN(10-10)", "series": ["Rh clusters on bare GaN(10-10), by the number of atoms", "Clusters of 4 atoms on bare GaN(10-10), by the metal", "Clusters of 4 Rh atoms, by the substrate"], "slab": "The slab was cut from the bulk crystal, with 4 bilayers and a bare, relaxed back. The lowest 2 are held. Its cell has 96 atoms.", "method": "Plane-wave PAW DFT, with a dipole correction, a 2×2 k-mesh and 0.03 eV of Gaussian smearing, from which the energies are extrapolated to none. r²SCAN+rVV10 (cutoff 510 eV) chose the structures. PBEsol (510 eV) and rev-vdW-DF2 (510 eV) relaxed those again wherever they give a value, with no wider search. All are on r²SCAN+rVV10's lattice. HSE06+D3(BJ) (510 eV) gives single points on r²SCAN+rVV10's structures. In the DFT code each final energy had a search for lower electronic states with collinear spins, which doesn't try every magnetic order. There is no spin–orbit, zero-point or thermal term, and no vibrations were calculated. The free atom is in each method's lowest state, which needn't be the real atom's.", "search": "The learned potentials PET-MAD-S v1.6.0 and PET-OMat-S v1.0.0 (with D3) and a third one relaxed 490 random, grown and altered starts, and any that split or came within 4.3 Å of its periodic image was dropped. r²SCAN+rVV10 at 450 eV on a 1×1 k-mesh shifted off Γ began to relax 17 of their low structures, and went on with 7, of which 3 had the full settings. A potential also chose some of the relaxations' steps, but every structure here ends on DFT's own forces (at most 0.06 eV/Å, or 0.08 in the other relaxed methods).", "definitions": "A cluster is heaped if an atom sits on top of others, or stands over 1.2 Å above one and clearly further from the slab, so an upright one counts. Any other is called flat, and can be tilted, puckered or even three-dimensional. Either may be a saddle. One under which a bond of the slab has parted counts apart, as reacted. Reactions, alloying and defects weren't searched for. But for their difference, the energies are of the lower of flat and heaped, and a positive binding is a gain.", "known_errors": "This method missed our own marks against measurements. In r²SCAN+rVV10, dimers' binding on metals had a median error of 47% (0.09 eV; always guessing the measured median gives 34%), too strong in 6 of 14, with the right sign in 10 of 11 changes over 0.1 eV. Lone atoms' binding, nearly all on metals, had a median error of 26% (0.53 eV; always guessing the measured median gives 15%), too strong in 21 of 26, with the right sign in 48 of 62 changes over 0.1 eV. Whether the flat cluster of six is the lower gave the observed wetting in 50 of 59 pairs, and wrongly said 'wets' in 9 and 'does not wet' in 0, while guessing that metals alone are wetted gets 50. No nitride, silica or passivated face was among these. A search of twice the effort from another seed, on 25 random pairs of this sort, ended over 0.1 eV lower for 8 of 129 structures and as much higher for 1 (by at most 1.2 eV, or 11% of that one's binding against free atoms). It found 6 forms that the first hadn't, and missed 3. With a denser mesh (and a metal one layer thicker) or a wider sheet, the binding per atom of 12 clusters of four against free atoms moved by at most 0.09 eV (2%). Heaped less flat moved by at most 0.11 eV (10% of its mean size), but for one case whose new search missed the lowest heap, by 2.0 eV.", "doubts": ["Some of these results are doubtful; see the notes after them."], "energies_eV": {"heaped less flat, for the whole cluster (positive if flat is lower)": {"r²SCAN+rVV10": 0.2, "PBEsol": 0.51, "rev-vdW-DF2": 0.66, "HSE06+D3(BJ)": 0.13}, "binding per atom, against lone adatoms": {"r²SCAN+rVV10": 0.88, "PBEsol": 1.01, "rev-vdW-DF2": 0.99, "HSE06+D3(BJ)": 0.66}, "binding of the last atom, against a lone adatom": {"r²SCAN+rVV10": 1.16, "PBEsol": 1.32, "rev-vdW-DF2": 1.19}, "energy per atom over the bulk metal": {"r²SCAN+rVV10": 1.77, "PBEsol": 1.9, "rev-vdW-DF2": 1.69}, "binding per atom, against free atoms": {"r²SCAN+rVV10": 4.02, "PBEsol": 4.77, "rev-vdW-DF2": 4.42, "HSE06+D3(BJ)": 3.5}, "binding against two clusters, of 2 and 2 atoms": {"r²SCAN+rVV10": 0.74, "PBEsol": 1.0, "rev-vdW-DF2": 0.73, "HSE06+D3(BJ)": 0.36}}, "agreement_on_the_sign": {"heaped less flat, for the whole cluster (positive if flat is lower)": "all 4 methods agree", "binding per atom, against lone adatoms": "all 4 methods agree"}, "structures_in_r²SCAN+rVV10": {"surface_cell_ang": [[10.85, 0.0], [-4.94, 9.09]], "flat": {"shape": "planar", "raised_atoms": 0, "distances_between_neighbours_ang": [2.4, 2.42, 2.46], "each_atom's_nearest_in_the_slab_ang": ["N 2.09, N 2.21", "N 1.97", "N 2.00", "Ga 2.44, Ga 2.44"], "heights_over_the_clean_slab's_highest_atom_but_H_ang": [1.46, 1.58, 1.8, 2.01], "largest_move_of_a_slab_atom_but_H_ang": 0.49, "bader_charge_e": 0.08, "atoms'_Hirshfeld_moments_muB": [0.8, 0.1, 0.5, 0.4], "moment_of_the_cell_muB": 2.0, "highest_filled_and_lowest_empty_level_on_the_mesh_from_the_vacuum_eV": [-4.39, -3.95], "binding_within_the_cluster_lifted_off_and_frozen_eV": 6.73, "binding_of_that_frozen_cluster_to_the_slab_eV": 9.35, "distance_to_its_periodic_image_ang": 4.9, "atoms_from_its_middle_ang": ["Rh 1.59 -2.74 -0.25", "Rh -2.30 1.57 -0.13", "Rh 0.10 1.78 0.09", "Rh 0.60 -0.61 0.29"], "nearest_slab_atoms_ang": ["N -1.94 0.58 -1.81", "N 0.85 2.04 -1.75", "N 0.67 -4.02 -1.63", "N 3.26 -2.50 -1.68", "Ga 1.71 0.28 -1.69", "Ga -0.88 -1.06 -1.59", "Ga 1.60 -2.66 -2.74", "Ga -3.35 3.34 -1.56", "Ga -0.83 1.89 -2.68", "Ga -3.68 0.35 -2.58", "N 0.69 -0.97 -2.79", "N -1.74 3.60 -2.69", "N -4.55 2.09 -2.58", "Ga 4.19 -4.07 -1.97"]}, "heaped": {"shape": "three-dimensional", "raised_atoms": 1, "distances_between_neighbours_ang": [2.39, 2.46, 2.47, 2.47, 2.81, 2.81], "each_atom's_nearest_in_the_slab_ang": ["N 2.12", "N 2.12", "Ga 2.51, Ga 2.52, N 2.69, N 2.70", "Ga 4.07"], "heights_over_the_clean_slab's_highest_atom_but_H_ang": [1.68, 1.68, 1.87, 3.63], "largest_move_of_a_slab_atom_but_H_ang": 0.3, "bader_charge_e": 0.21, "atoms'_Hirshfeld_moments_muB": [0.5, 0.5, 1.4, 1.5], "moment_of_the_cell_muB": 4.0, "highest_filled_and_lowest_empty_level_on_the_mesh_from_the_vacuum_eV": [-4.46, -3.83], "binding_within_the_cluster_lifted_off_and_frozen_eV": 9.03, "binding_of_that_frozen_cluster_to_the_slab_eV": 6.85, "distance_to_its_periodic_image_ang": 7.9, "atoms_from_its_middle_ang": ["Rh 1.49 -0.16 -0.54", "Rh -0.68 -1.34 -0.54", "Rh -0.80 1.46 -0.34", "Rh -0.02 0.03 1.41"], "nearest_slab_atoms_ang": ["N -0.37 -2.65 -2.17", "N 2.42 -1.13 -2.17", "Ga -1.82 0.16 -2.23", "Ga 0.86 1.62 -2.23", "N -2.74 1.82 -2.17", "N -0.03 3.30 -2.17", "Ga 0.73 -1.33 -3.12", "N -0.18 0.33 -3.28", "Ga -2.10 -2.90 -3.04", "Ga 3.58 0.18 -3.04", "Ga -1.69 3.12 -3.03"]}}, "states_in_HSE06+D3(BJ)": {"flat": {"moment_of_the_cell_muB": 2.0, "highest_filled_and_lowest_empty_level_on_the_mesh_from_the_vacuum_eV": [-4.56, -3.38]}, "heaped": {"moment_of_the_cell_muB": 4.0, "highest_filled_and_lowest_empty_level_on_the_mesh_from_the_vacuum_eV": [-5.02, -3.24]}, "clean slab": {"band_edges_from_the_vacuum_on_a_2x2_mesh_through_Gamma_eV": [-6.27, -3.46]}, "D3's_part_of_heaped_less_flat_which_can_jump_with_coordination_eV": 0.2}, "lone_adatom": {"binding_against_the_free_atom_eV": {"r²SCAN+rVV10": 3.14, "PBEsol": 3.76, "rev-vdW-DF2": 3.42, "HSE06+D3(BJ)": 2.84}, "in_r²SCAN+rVV10": {"each_atom's_nearest_in_the_slab_ang": ["N 2.23, N 2.23, Ga 2.53, Ga 2.54"], "heights_over_the_clean_slab's_highest_atom_but_H_ang": [1.49], "largest_move_of_a_slab_atom_but_H_ang": 0.2, "bader_charge_e": 0.1, "atoms'_Hirshfeld_moments_muB": [1.0], "moment_of_the_cell_muB": 1.0, "highest_filled_and_lowest_empty_level_on_the_mesh_from_the_vacuum_eV": [-4.86, -3.8]}}, "free_atom's_unpaired_electrons": {"r²SCAN+rVV10": 3.0, "PBEsol": 3.0, "rev-vdW-DF2": 3.0, "HSE06+D3(BJ)": 3.0}, "bulk_metal_cohesive_energy_eV": {"r²SCAN+rVV10": 5.79, "PBEsol": 6.67, "rev-vdW-DF2": 6.11}, "clean_slab_in_r²SCAN+rVV10": {"band_edges_from_the_vacuum_on_a_2x2_mesh_through_Gamma_eV": [-5.87, -3.91]}, "other_runs": "Those of the lone adatom, the clean slab and the other references are in this pair's record of two atoms, and each smaller cluster's in its own.", "notes_on_the_results": {"doubts": ["With 4 Rh a learned potential gave a lower structure that came too near its periodic image, such as an endless chain, so a larger cell may hold a lower and longer shape."]}, "run_times": ["relaxations with a learned potential, and not DFT, 5 runs (100 atoms): 1 to 22 s each on one shared H100.", "search for a cluster's structures on the learned potential PET-MAD-S v1.6.0 (100 atoms): 1,258 s on 8 vCPUs (AMD EPYC).", "search for a cluster's structures on the learned potential PET-OMat-S v1.0.0 (100 atoms): 429 s on 8 vCPUs (AMD EPYC).", "r²SCAN+rVV10 points of a first look at a cluster, in the DFT code, 8 runs (100 atoms): 123 to 523 s each on 8 vCPUs (AMD EPYC, Intel Xeon).", "r²SCAN+rVV10 points of a first look at a cluster (first steps chosen on PET-OMat-S v1.0.0, corrected to them), in the DFT code, 5 runs (100 atoms): 178 to 559 s each on 8 vCPUs (AMD EPYC, Intel Xeon).", "r²SCAN+rVV10 points of a first look at a cluster (first steps chosen on PET-MAD-S v1.6.0, corrected to them), in the DFT code, 4 runs (100 atoms): 147 to 453 s each on 8 vCPUs (AMD EPYC, Intel Xeon).", "r²SCAN+rVV10 points that relax a cluster, in the DFT code, 3 runs (100 atoms): 102 to 128 s each on 8 vCPUs (AMD EPYC, Intel Xeon).", "r²SCAN+rVV10 points that relax a cluster (first steps chosen on PET-OMat-S v1.0.0, corrected to them), in the DFT code (100 atoms): 447 s on 8 vCPUs (AMD EPYC).", "r²SCAN+rVV10 points that relax a cluster (first steps chosen on PET-MAD-S v1.6.0, corrected to them), in the DFT code, 3 runs (100 atoms): 65 to 368 s each on 8 vCPUs (AMD EPYC, Intel Xeon).", "r²SCAN+rVV10 points that relax a cluster, with the search for lower states, in the DFT code, 2 runs (100 atoms): 495 to 973 s each on 16 vCPUs (AMD EPYC).", "r²SCAN+rVV10 points that relax a cluster, with the search for lower states (first steps chosen on PET-MAD-S v1.6.0, corrected to them), in the DFT code (100 atoms): 1,281 s on 16 vCPUs (AMD EPYC).", "PBEsol points that relax a cluster, with the search for lower states, in the DFT code, 2 runs (100 atoms): 349 to 539 s each on 16 vCPUs (AMD EPYC, Intel Xeon).", "rev-vdW-DF2 points that relax a cluster, with the search for lower states, in the DFT code, 2 runs (100 atoms): 315 to 521 s each on 16 vCPUs (AMD EPYC).", "HSE06+D3(BJ) single point of a cluster on its slab, with the search for lower states, in the DFT code, 2 runs (100 atoms): 185 to 196 s each on one H200.", "r²SCAN+rVV10 single points of a cluster lifted off its slab, with the search for lower states, in the DFT code, 2 runs (4 atoms): 472 to 500 s each on 8 vCPUs (AMD EPYC, Intel Xeon)."]}